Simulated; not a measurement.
{"property": "nucleation of a metal on a surface: a small cluster, flat against heaped", "metal": "In", "atoms": 5, "substrate": "W(110)", "series": ["In clusters on W(110), by the number of atoms", "Clusters of 5 atoms on W(110), by the metal", "Clusters of 5 In atoms, by the substrate"], "slab": "The slab was cut from the bulk crystal, and its lowest 48 atoms are held. Its cell has 96 atoms.", "method": "Plane-wave PAW DFT, with a dipole correction, a 3×3 k-mesh and 0.15 eV of Gaussian smearing, from which the energies are extrapolated to none. r²SCAN+rVV10 (cutoff 450 eV) chose the structures. RPBE (420 eV) and PBEsol (420 eV) relaxed those again wherever they give a value, with no wider search. Each of these has its own lattice constant. In the DFT code each final energy had a search for lower electronic states with collinear spins, which doesn't try every magnetic order. There is no spin–orbit, zero-point or thermal term, and no vibrations were calculated. The free atom is in each method's lowest state, which needn't be the real atom's.", "search": "The learned potentials PET-MAD-S v1.6.0 and PET-OMat-S v1.0.0 (with D3) relaxed 200 random, grown and altered starts, and any that split or came within 4.3 Å of its periodic image was dropped. r²SCAN+rVV10 at 450 eV on a 2×2 k-mesh shifted off Γ began to relax 17 of their low structures, and went on with 6, of which 2 had the full settings. A potential also chose some of the relaxations' steps, but every structure here ends on DFT's own forces (at most 0.06 eV/Å, or 0.08 in the other relaxed methods).", "definitions": "A cluster is heaped if an atom sits on top of others, or stands over 1.2 Å above one and clearly further from the slab, so an upright one counts. Any other is called flat, and can be tilted, puckered or even three-dimensional. Either may be a saddle. One under which a bond of the slab has parted counts apart, as reacted. Reactions, alloying and defects weren't searched for. But for their difference, the energies are of the lower of flat and heaped, and a positive binding is a gain.", "known_errors": "This method missed our own marks against measurements. In r²SCAN+rVV10, dimers' binding on metals had a median error of 47% (0.09 eV; always guessing the measured median gives 34%), too strong in 6 of 14, with the right sign in 10 of 11 changes over 0.1 eV. Lone atoms' binding, nearly all on metals, had a median error of 26% (0.53 eV; always guessing the measured median gives 15%), too strong in 21 of 26, with the right sign in 48 of 62 changes over 0.1 eV. Whether the flat cluster of six is the lower gave the observed wetting in 50 of 59 pairs, and wrongly said 'wets' in 9 and 'does not wet' in 0, while guessing that metals alone are wetted gets 50. No nitride, silica or passivated face was among these. A search of twice the effort from another seed, on 25 random pairs of this sort, ended over 0.1 eV lower for 8 of 129 structures and as much higher for 1 (by at most 1.2 eV, or 11% of that one's binding against free atoms). It found 6 forms that the first hadn't, and missed 3. With a denser mesh (and a metal one layer thicker) or a wider sheet, the binding per atom of 12 clusters of four against free atoms moved by at most 0.09 eV (2%). Heaped less flat moved by at most 0.11 eV (10% of its mean size), but for one case whose new search missed the lowest heap, by 2.0 eV.", "energies_eV": {"heaped less flat, for the whole cluster (positive if flat is lower)": {"r²SCAN+rVV10": 0.96, "RPBE": 0.68, "PBEsol": 0.91}, "binding per atom, against lone adatoms": {"r²SCAN+rVV10": 0.24, "RPBE": 0.15, "PBEsol": 0.25}, "binding of the last atom, against a lone adatom": {"r²SCAN+rVV10": 0.3, "RPBE": 0.2, "PBEsol": 0.32}, "binding per atom, against free atoms": {"r²SCAN+rVV10": 3.58, "RPBE": 2.7, "PBEsol": 3.56}, "binding against two clusters, of 3 and 2 atoms": {"r²SCAN+rVV10": 0.48, "RPBE": 0.32, "PBEsol": 0.47}}, "agreement_on_the_sign": {"heaped less flat, for the whole cluster (positive if flat is lower)": "all 3 methods agree", "binding per atom, against lone adatoms": "all 3 methods agree"}, "structures_in_r²SCAN+rVV10": {"surface_cell_ang": [[10.95, -7.74], [7.3, 10.33]], "flat": {"shape": "planar", "raised_atoms": 0, "distances_between_neighbours_ang": [2.93, 2.94, 3.02, 3.06, 3.18, 3.23, 3.44], "each_atom's_nearest_in_the_slab_ang": ["W 2.88, W 3.01, W 3.08", "W 2.88, W 2.95, W 2.98", "W 2.80, W 2.92, W 3.14", "W 2.79, W 2.92, W 3.20", "W 2.86, W 2.88, W 3.14"], "heights_over_the_clean_slab's_highest_atom_but_H_ang": [2.45, 2.41, 2.34, 2.36, 2.39], "largest_move_of_a_slab_atom_but_H_ang": 0.09, "bader_charge_e": 0.16, "atoms'_Hirshfeld_moments_muB": [0.0, 0.0, 0.0, 0.0, 0.0], "moment_of_the_cell_muB": 0.0, "work_function_eV": 4.65, "binding_within_the_cluster_lifted_off_and_frozen_eV": 6.8, "binding_of_that_frozen_cluster_to_the_slab_eV": 11.11, "distance_to_its_periodic_image_ang": 8.0, "atoms_from_its_middle_ang": ["In 0.11 1.23 0.06", "In -2.82 1.13 0.02", "In -1.67 -1.71 -0.05", "In 3.04 1.05 -0.03", "In 1.35 -1.70 0.00"], "nearest_slab_atoms_ang": ["W 3.97 2.25 -2.36", "W -2.49 -3.00 -2.40", "W 2.10 -0.35 -2.42", "W 1.24 2.28 -2.37", "W -3.39 -0.42 -2.34", "W 0.24 -2.98 -2.33", "W -0.62 -0.34 -2.40", "W -1.50 2.28 -2.35", "W -4.28 2.22 -2.33", "W 3.00 -2.96 -2.34", "W 4.85 -0.35 -2.35"]}, "heaped": {"shape": "three-dimensional", "raised_atoms": 1, "distances_between_neighbours_ang": [2.9, 2.9, 3.13, 3.13, 3.16, 3.16, 3.16, 3.21], "each_atom's_nearest_in_the_slab_ang": ["W 2.70, W 3.04", "W 2.70, W 3.04", "W 4.37", "W 2.87, W 2.87, W 3.07", "W 2.87, W 2.87, W 3.06"], "heights_over_the_clean_slab's_highest_atom_but_H_ang": [2.35, 2.35, 4.44, 2.37, 2.36], "largest_move_of_a_slab_atom_but_H_ang": 0.11, "bader_charge_e": 0.17, "atoms'_Hirshfeld_moments_muB": [0.0, 0.0, 0.0, 0.0, 0.0], "moment_of_the_cell_muB": 0.0, "work_function_eV": 4.58, "binding_within_the_cluster_lifted_off_and_frozen_eV": 6.77, "binding_of_that_frozen_cluster_to_the_slab_eV": 10.18, "distance_to_its_periodic_image_ang": 8.6, "atoms_from_its_middle_ang": ["In 1.15 1.65 -0.42", "In -1.17 -1.63 -0.42", "In 0.03 -0.02 1.66", "In -1.97 1.40 -0.41", "In 1.98 -1.40 -0.41"], "nearest_slab_atoms_ang": ["W 1.88 2.67 -2.82", "W -1.89 -2.66 -2.82", "W 2.77 0.07 -2.74", "W 0.86 -2.64 -2.74", "W -2.78 -0.06 -2.74", "W -0.87 2.64 -2.74", "W 0.00 0.00 -2.71", "W 3.63 -2.57 -2.70", "W -3.64 2.57 -2.70"]}}, "lone_adatom": {"binding_against_the_free_atom_eV": {"r²SCAN+rVV10": 3.35, "RPBE": 2.55, "PBEsol": 3.31}, "in_r²SCAN+rVV10": {"each_atom's_nearest_in_the_slab_ang": ["W 2.80, W 2.80, W 3.15, W 3.16"], "heights_over_the_clean_slab's_highest_atom_but_H_ang": [2.26], "largest_move_of_a_slab_atom_but_H_ang": 0.06, "bader_charge_e": 0.12, "atoms'_Hirshfeld_moments_muB": [0.0], "moment_of_the_cell_muB": 0.0, "work_function_eV": 4.8}}, "free_atom's_unpaired_electrons": {"r²SCAN+rVV10": 1.0, "RPBE": 1.0, "PBEsol": 1.0}, "clean_slab_in_r²SCAN+rVV10": {"work_function_eV": 4.98}, "other_runs": "Those of the lone adatom, the clean slab and the other references are in this pair's record of two atoms, and each smaller cluster's in its own.", "run_times": ["search for a cluster's structures on the learned potential PET-MAD-S v1.6.0 (101 atoms): 351 s on 8 vCPUs (Intel Xeon).", "search for a cluster's structures on the learned potential PET-OMat-S v1.0.0 (101 atoms): 370 s on 8 vCPUs (AMD EPYC).", "r²SCAN+rVV10 points of a first look at a cluster (first steps chosen on PET-MAD-S v1.6.0, corrected to them), in the DFT code, 9 runs (101 atoms): 182 to 597 s each on 8 vCPUs (AMD EPYC, AMD EPYC 9755, Intel Xeon).", "r²SCAN+rVV10 points of a first look at a cluster (first steps chosen on PET-OMat-S v1.0.0, corrected to them), in the DFT code, 8 runs (101 atoms): 249 to 692 s each on 8 vCPUs (AMD EPYC 9755, Intel Xeon).", "r²SCAN+rVV10 points that relax a cluster (first steps chosen on PET-MAD-S v1.6.0, corrected to them), in the DFT code (101 atoms): 483 s on 8 vCPUs (AMD EPYC 9755).", "r²SCAN+rVV10 points that relax a cluster (first steps chosen on PET-OMat-S v1.0.0, corrected to them), in the DFT code (101 atoms): 1,783 s on 8 vCPUs (Intel Xeon).", "r²SCAN+rVV10 points that relax a cluster, with the search for lower states (first steps chosen on PET-OMat-S v1.0.0, corrected to them), in the DFT code (101 atoms): 959 s on 32 vCPUs (AMD EPYC 9755).", "r²SCAN+rVV10 points that relax a cluster, with the search for lower states (first steps chosen on PET-MAD-S v1.6.0, corrected to them), in the DFT code (101 atoms): 1,109 s on 32 vCPUs (AMD EPYC 9755).", "RPBE points that relax a cluster, with the search for lower states (first steps chosen on PET-OMat-S v1.0.0, corrected to them), in the DFT code (101 atoms): 469 s on 32 vCPUs (AMD EPYC 9755).", "PBEsol points that relax a cluster, with the search for lower states (first steps chosen on PET-OMat-S v1.0.0, corrected to them), in the DFT code (101 atoms): 471 s on 32 vCPUs (Intel Xeon).", "r²SCAN+rVV10 single points of a cluster lifted off its slab, with the search for lower states, in the DFT code, 2 runs (5 atoms): 98 to 322 s each on 8 vCPUs (AMD EPYC 9755, Intel Xeon).", "RPBE points that relax a cluster, with the search for lower states (first steps chosen on PET-MAD-S v1.6.0, corrected to them), in the DFT code (101 atoms): 477 s on 32 vCPUs (AMD EPYC 9755).", "PBEsol points that relax a cluster, with the search for lower states (first steps chosen on PET-MAD-S v1.6.0, corrected to them), in the DFT code (101 atoms): 321 s on 32 vCPUs (AMD EPYC 9755)."]}